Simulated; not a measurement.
{"material": "P3₁21 Te(10-10) on P6₃/m Si₃N₄(11-20)", "family": "junctions of semiconductors and insulators", "design": {"substrate": "Si3N4", "film": "Te", "fit": 1}, "method": "One abrupt interface between two stoichiometric slabs in vacuum, at 0 K, with the film strained to the substrate. Indices are on the axes of each space group's standard setting. Each crystal was relaxed beforehand in r²SCAN+rVV10 in VASP. The learned potential PET-MAD ranked its faces and endings, and with D3 chose the arrangement, and but for magnetic metals and some other magnets set the film's thinning and inner displacements and each slab's far face, which DFT holds as they are. r²SCAN+rVV10 in our DFT code (PAW, 480 eV, dipole correction) relaxed up to 6 Å on each side of the interface, and the same atoms of each slab alone, for up to three pairs of endings. The values are those of the pair with the highest work of separation less the cost of its two cuts, which is the potential's less what the bare slabs gain in DFT. Band edges are those of the unstrained bulk crystals in HSE06, plus any spin–orbit shift from r²SCAN in VASP, lined up by the atoms' potentials in each slab's middle, and followed to the interface along any field there.", "check_against_measurements": {"summary": "The valence offsets were compared with published measurements on 103 pairs, whatever face was measured, and the conduction offsets on 40, many of them derived from measured gaps. They were 0.91 and 0.93 eV off (root mean square). Half of the valence offsets were within 0.38 eV, but 19 missed by over 1 eV, and the worst by 3.9 eV. Sorted afterwards, those with a face that is said to be made neutral by a partly filled plane, or with a warning of a field, did no better than predicting no change, and those with a gap of over 6 eV were about 1.2 eV off. The work and the dipole are unchecked. About a fifth of the library was added after this comparison: most of its magnets, ordered alloys and semimetals, every crystal of over 24 atoms, and those with Pr, Nd or a noble gas.", "properties": {"valence offset": {"bar": "missed, with a mean error in a change of 0.92 eV, against a bar of 0.35 and 1.76 for predicting no change", "least_change_taken_as_resolved": "0.95 eV"}, "conduction offset": {"bar": "missed, with a mean error in a change of 0.70 eV, against a bar of 0.35 and 1.42 for predicting no change", "least_change_taken_as_resolved": "0.95 eV"}}}, "warnings": ["Nothing tests how far the two crystals would react in time, or whether this interface could be grown. Other faces, endings or oxygen contents can give very different values."], "caution": "Some of these results are doubtful; see the notes after them.", "substrate": {"formula": "Si3N4", "space_group": "P6_3/m", "lattice_lengths_A": [7.597, 7.597, 2.903], "face": "(11-20)", "cells_in_the_ending": 1, "outer_planes_before_relaxing": "N, Si₂N at 1.0 Å, N at 1.4 Å, SiN₂ at 2.4 Å (the cut goes through a plane of Si₂N₂, and leaves it partly filled, with N)", "on_the_relaxed_bare_face": "each element's outermost atom lies at a depth of 0.0 Å for N and 0.6 Å for Si", "hse06_gap_eV": 5.79, "r2scan_rvv10_gap_without_spin_orbit_coupling_eV": 4.97, "spin_orbit_coupling_included": false, "bare_ionisation_energy_eV": 10.05, "bare_electron_affinity_eV": 4.26}, "film": {"formula": "Te", "space_group": "P3_121", "lattice_lengths_A": [4.467, 4.467, 5.95], "face": "(10-10)", "cells_in_the_ending": 1, "outer_planes_before_relaxing": "Te, Te at 1.0 Å, Te at 2.1 Å", "note": "The lattice lengths are the unstrained crystal's, and the bare levels the strained film's.", "hse06_gap_eV": 0.41, "r2scan_rvv10_gap_without_spin_orbit_coupling_eV": 0.34, "spin_orbit_coupling_included": true, "bare_ionisation_energy_eV": 4.64, "bare_electron_affinity_eV": 4.23}, "fit": "3 cells of Te(10-10) on 2 of Si₃N₄(11-20), with [0001] along [0001], in 76.4 Å² and 194 atoms; the film is strained by −1.8% and −2.4% in the plane and +3.1% along its normal", "values": {"valence_offset_eV": 2.29, "conduction_offset_eV": -3.09, "work_of_separation_J_per_m2": 1.38, "shortest_distance_across_A": 2.04, "interface_dipole_eV": -3.12, "alignment": "straddling (type I), with the lower conduction edge in Te and the higher valence edge in Te"}, "standard_errors": {"valence_offset_eV": 0.07, "conduction_offset_eV": 0.07, "interface_dipole_eV": 0.07}, "definitions": {"valence_offset_eV": "The film's valence edge less the substrate's.", "conduction_offset_eV": "The film's conduction edge less the substrate's.", "work_of_separation_J_per_m2": "The energy to part the interface into two relaxed slabs, with the film still strained.", "shortest_distance_across_A": "The shortest distance between an atom of the substrate and one of the film.", "interface_dipole_eV": "How far joining raises the film's levels against the substrate's, from where a common vacuum level puts them.", "standard_errors": "Rough allowances for tied endings, a field in a slab, charge in r²SCAN's bands or a semimetal's gap on the k-mesh. They aren't statistical, and leave out the method's own error."}, "search": ["the learned potential PET-MAD, with D3's dispersion, relaxed 32 placings of 2 pairs of endings, and has a work of separation of 1.32 J/m² for this one", "Si₃N₄ ends, before relaxing and in one cell of its face, in N, Si₂N at 1.0 Å, N at 1.4 Å, SiN₂ at 2.4 Å (the cut goes through a plane of Si₂N₂, and leaves it partly filled, with N)", "Te ends, before relaxing and in one cell of its face, in Te, Te at 1.0 Å, Te at 2.1 Å", "Te is chiral, and the search may have laid it in either hand"], "other_endings": [], "bonding": "shortest distance across 2.04 Å (Te–N, the film's atom first); contacts within 1.17 times their covalent radii and 0.7 Å of both atoms' shortest: Te–N 3.9 per nm² at 2.04–2.19 Å, Te–Si 5.2 per nm² at 2.54–2.77 Å", "structure": {"cell_A": [[5.805, 0.0, 0.0], [0.0, 13.159, 0.0], [0.0, 0.0, 57.6]], "symbols": "N Si N Si N Si N N Si N N Si N Si Si N Si N N Si N N Si N N Si N Si Si N Si N N Si N N Si N N Si N Si Si N Si N N Si N N Si N N Si N Si Si N Si N N Si N N Si N Si N Si N N Si N Si N Si N N Si N N Si N Si Si N Si N N Si N N Si N N Si N Si Si N Si N N Si N N Si N N Si N Si Si N Si N N Si N N Si N N Si N Si Si N Si N N Si N N Si N Si N Si N Te Te Te Te Te Te Te Te Te Te Te Te Te Te Te Te Te Te Te Te Te Te Te Te Te Te Te Te Te Te Te Te Te Te Te Te Te Te Te Te Te Te Te Te Te Te Te Te Te Te Te Te Te Te", "substrate_atoms": 140, "positions_from_the_learned_potential_A": [[2.18, 8.69, 7.19], [0.72, 8.3, 7.77], [0.72, 6.36, 8.06], [2.18, 5.62, 8.47], [0.72, 2.19, 8.5], [2.18, 2.52, 9.17], [2.17, 4.36, 9.53], [0.72, 8.64, 9.62], [0.73, 10.05, 10.47], [2.18, 10.93, 10.67], [2.18, 2.01, 10.93], [0.73, 7.56, 10.91], [2.18, 6.65, 11.04], [2.18, 4.88, 11.14], [0.72, 1.58, 11.72], [0.72, 12.98, 11.95], [2.18, 12.09, 12.02], [0.73, 4.54, 11.98], [0.73, 8.87, 12.2], [2.18, 9.28, 13.16], [2.18, 10.97, 13.35], [0.73, 2.19, 13.35], [0.73, 3.91, 13.57], [2.18, 4.41, 14.38], [2.18, 8.55, 14.73], [0.73, 1.15, 14.73], [2.18, 0.2, 14.76], [2.18, 11.64, 14.95], [0.73, 8.1, 15.56], [0.73, 6.38, 15.75], [2.18, 5.43, 15.78], [0.73, 11.19, 15.78], [0.73, 2.17, 16.13], [2.18, 2.67, 16.94], [2.18, 4.39, 17.15], [0.73, 8.77, 17.15], [0.73, 10.49, 17.37], [2.18, 10.99, 18.18], [2.18, 1.97, 18.52], [0.73, 7.73, 18.53], [2.18, 6.78, 18.56], [2.18, 5.06, 18.75], [0.73, 1.52, 19.36], [0.73, 12.96, 19.55], [2.18, 12.01, 19.57], [0.73, 4.61, 19.58], [0.73, 8.75, 19.93], [2.18, 9.25, 20.74], [2.18, 10.96, 20.94], [0.73, 2.18, 20.99], [0.72, 3.9, 21.15], [2.17, 4.4, 21.96], [2.18, 8.56, 22.32], [0.73, 1.11, 22.36], [2.18, 0.19, 22.36], [2.18, 11.61, 22.54], [0.73, 8.15, 23.17], [0.72, 6.41, 23.32], [2.16, 5.46, 23.33], [0.73, 11.19, 23.36], [0.72, 2.07, 23.89], [2.22, 2.71, 24.5], [2.13, 4.4, 24.7], [0.74, 8.81, 24.76], [0.7, 10.6, 25.02], [2.21, 11.04, 25.74], [0.69, 7.73, 26.07], [2.14, 6.76, 26.17], [2.15, 5.03, 26.31], [0.7, 4.51, 27.1], [5.08, 8.69, 7.19], [3.63, 8.3, 7.77], [3.63, 6.36, 8.06], [5.08, 5.62, 8.47], [3.63, 2.19, 8.5], [5.08, 2.52, 9.17], [5.08, 4.36, 9.53], [3.63, 8.64, 9.62], [3.63, 10.05, 10.47], [5.08, 10.93, 10.67], [5.08, 2.01, 10.93], [3.63, 7.56, 10.91], [5.08, 6.65, 11.04], [5.08, 4.88, 11.14], [3.63, 1.58, 11.72], [3.63, 12.98, 11.95], [5.08, 12.09, 12.02], [3.63, 4.54, 11.98], [3.63, 8.87, 12.2], [5.08, 9.28, 13.16], [5.08, 10.97, 13.35], [3.63, 2.19, 13.35], [3.63, 3.91, 13.57], [5.08, 4.41, 14.38], [5.08, 8.55, 14.73], [3.63, 1.15, 14.73], [5.08, 0.2, 14.76], [5.08, 11.64, 14.95], [3.63, 8.1, 15.56], [3.63, 6.38, 15.75], [5.08, 5.43, 15.78], [3.63, 11.19, 15.78], [3.63, 2.17, 16.13], [5.08, 2.67, 16.94], [5.08, 4.39, 17.15], [3.63, 8.77, 17.15], [3.63, 10.49, 17.37], [5.08, 10.99, 18.18], [5.08, 1.97, 18.52], [3.63, 7.73, 18.53], [5.08, 6.78, 18.56], [5.08, 5.06, 18.75], [3.63, 1.52, 19.36], [3.63, 12.96, 19.55], [5.08, 12.01, 19.57], [3.63, 4.61, 19.58], [3.63, 8.75, 19.93], [5.08, 9.25, 20.74], [5.09, 10.96, 20.94], [3.63, 2.19, 20.93], [3.63, 3.9, 21.16], [5.08, 4.4, 21.96], [5.08, 8.57, 22.33], [3.63, 1.11, 22.27], [5.08, 0.19, 22.36], [5.09, 11.61, 22.54], [3.62, 8.13, 23.17], [3.62, 6.39, 23.32], [5.08, 5.46, 23.33], [3.64, 11.15, 23.34], [3.62, 2.19, 23.63], [5.02, 2.71, 24.49], [5.1, 4.4, 24.7], [3.61, 8.77, 24.77], [3.68, 10.53, 24.98], [5.07, 11.0, 25.78], [3.6, 7.71, 26.11], [5.06, 6.76, 26.13], [5.06, 5.04, 26.32], [3.6, 4.47, 27.03], [4.74, 0.65, 50.41], [0.92, 2.37, 49.45], [2.87, 0.6, 48.31], [4.96, 2.78, 46.32], [1.13, 0.16, 45.28], [3.07, 2.75, 44.22], [5.01, 0.56, 42.34], [1.13, 2.35, 41.29], [3.07, 0.56, 40.23], [5.01, 2.76, 38.35], [1.13, 0.16, 37.3], [3.07, 2.75, 36.25], [5.01, 0.56, 34.36], [1.13, 2.35, 33.31], [3.16, 0.65, 32.14], [4.85, 3.01, 30.26], [1.05, 0.65, 28.88], [3.59, 2.28, 26.79], [4.74, 9.42, 50.41], [0.92, 11.14, 49.45], [2.87, 9.37, 48.31], [4.96, 11.55, 46.32], [1.13, 8.93, 45.28], [3.07, 11.53, 44.22], [5.01, 9.34, 42.34], [1.13, 11.12, 41.29], [3.07, 9.33, 40.23], [5.01, 11.53, 38.35], [1.13, 8.93, 37.3], [3.07, 11.53, 36.25], [5.01, 9.34, 34.36], [1.13, 11.12, 33.31], [2.94, 9.29, 32.12], [4.94, 12.19, 29.94], [0.49, 9.44, 28.05], [2.95, 12.17, 27.46], [4.74, 5.04, 50.41], [0.92, 6.76, 49.45], [2.87, 4.99, 48.31], [4.96, 7.16, 46.32], [1.13, 4.54, 45.28], [3.07, 7.14, 44.22], [5.01, 4.95, 42.34], [1.13, 6.74, 41.29], [3.07, 4.95, 40.23], [5.01, 7.14, 38.35], [1.13, 4.54, 37.3], [3.07, 7.14, 36.25], [5.01, 4.95, 34.36], [1.13, 6.74, 33.31], [3.24, 4.95, 32.11], [0.69, 8.07, 30.59], [0.74, 4.87, 29.22], [3.6, 8.67, 28.44]], "relaxed_positions_A": [[2.18, 8.69, 7.19], [0.72, 8.3, 7.77], [0.72, 6.36, 8.06], [2.18, 5.62, 8.47], [0.72, 2.19, 8.5], [2.18, 2.52, 9.17], [2.17, 4.36, 9.53], [0.72, 8.64, 9.62], [0.73, 10.05, 10.47], [2.18, 10.93, 10.67], [2.18, 2.01, 10.93], [0.73, 7.56, 10.91], [2.18, 6.65, 11.04], [2.18, 4.88, 11.14], [0.72, 1.58, 11.72], [0.72, 12.98, 11.95], [2.18, 12.09, 12.02], [0.73, 4.54, 11.98], [0.73, 8.87, 12.2], [2.18, 9.28, 13.16], [2.18, 10.97, 13.35], [0.73, 2.19, 13.35], [0.73, 3.91, 13.57], [2.18, 4.41, 14.38], [2.18, 8.55, 14.73], [0.73, 1.15, 14.73], [2.18, 0.2, 14.76], [2.18, 11.64, 14.95], [0.73, 8.1, 15.56], [0.73, 6.38, 15.75], [2.18, 5.43, 15.78], [0.73, 11.19, 15.78], [0.73, 2.17, 16.13], [2.18, 2.67, 16.94], [2.18, 4.39, 17.15], [0.73, 8.77, 17.15], [0.73, 10.49, 17.37], [2.18, 10.99, 18.18], [2.18, 1.97, 18.52], [0.73, 7.73, 18.53], [2.18, 6.78, 18.56], [2.18, 5.06, 18.75], [0.73, 1.52, 19.36], [0.73, 12.96, 19.55], [2.18, 12.01, 19.57], [0.73, 4.61, 19.58], [0.73, 8.75, 19.93], [2.18, 9.25, 20.74], [2.19, 10.96, 20.93], [0.73, 2.18, 20.99], [0.73, 3.9, 21.16], [2.18, 4.4, 21.96], [2.18, 8.57, 22.33], [0.73, 1.11, 22.37], [2.19, 0.18, 22.34], [2.2, 11.6, 22.55], [0.73, 8.15, 23.17], [0.72, 6.41, 23.3], [2.17, 5.47, 23.33], [0.75, 11.17, 23.36], [0.72, 2.06, 23.9], [2.23, 2.73, 24.51], [2.13, 4.41, 24.68], [0.75, 8.8, 24.77], [0.7, 10.56, 25.02], [2.23, 11.0, 25.75], [0.7, 7.73, 26.1], [2.15, 6.76, 26.13], [2.14, 5.04, 26.31], [0.71, 4.51, 27.09], [5.08, 8.69, 7.19], [3.63, 8.3, 7.77], [3.63, 6.36, 8.06], [5.08, 5.62, 8.47], [3.63, 2.19, 8.5], [5.08, 2.52, 9.17], [5.08, 4.36, 9.53], [3.63, 8.64, 9.62], [3.63, 10.05, 10.47], [5.08, 10.93, 10.67], [5.08, 2.01, 10.93], [3.63, 7.56, 10.91], [5.08, 6.65, 11.04], [5.08, 4.88, 11.14], [3.63, 1.58, 11.72], [3.63, 12.98, 11.95], [5.08, 12.09, 12.02], [3.63, 4.54, 11.98], [3.63, 8.87, 12.2], [5.08, 9.28, 13.16], [5.08, 10.97, 13.35], [3.63, 2.19, 13.35], [3.63, 3.91, 13.57], [5.08, 4.41, 14.38], [5.08, 8.55, 14.73], [3.63, 1.15, 14.73], [5.08, 0.2, 14.76], [5.08, 11.64, 14.95], [3.63, 8.1, 15.56], [3.63, 6.38, 15.75], [5.08, 5.43, 15.78], [3.63, 11.19, 15.78], [3.63, 2.17, 16.13], [5.08, 2.67, 16.94], [5.08, 4.39, 17.15], [3.63, 8.77, 17.15], [3.63, 10.49, 17.37], [5.08, 10.99, 18.18], [5.08, 1.97, 18.52], [3.63, 7.73, 18.53], [5.08, 6.78, 18.56], [5.08, 5.06, 18.75], [3.63, 1.52, 19.36], [3.63, 12.96, 19.55], [5.08, 12.01, 19.57], [3.63, 4.61, 19.58], [3.63, 8.75, 19.93], [5.08, 9.25, 20.74], [5.09, 10.96, 20.94], [3.63, 2.19, 20.93], [3.63, 3.9, 21.16], [5.08, 4.4, 21.96], [5.08, 8.58, 22.33], [3.63, 1.11, 22.27], [5.09, 0.19, 22.34], [5.1, 11.61, 22.55], [3.63, 8.15, 23.19], [3.62, 6.4, 23.32], [5.08, 5.47, 23.34], [3.65, 11.16, 23.35], [3.62, 2.16, 23.64], [5.02, 2.72, 24.49], [5.1, 4.4, 24.69], [3.63, 8.79, 24.8], [3.74, 10.55, 25.01], [5.12, 11.05, 25.76], [3.6, 7.72, 26.14], [5.06, 6.77, 26.13], [5.07, 5.05, 26.32], [3.6, 4.49, 27.03], [4.96, 1.07, 50.68], [1.14, 2.79, 49.72], [3.09, 1.02, 48.58], [5.18, 3.2, 46.59], [1.35, 0.58, 45.55], [3.29, 3.17, 44.49], [5.23, 0.98, 42.61], [1.35, 2.77, 41.56], [3.29, 0.98, 40.5], [5.23, 3.18, 38.62], [1.35, 0.58, 37.57], [3.29, 3.17, 36.52], [5.23, 0.98, 34.63], [1.35, 2.77, 33.58], [3.3, 1.0, 32.56], [4.75, 3.32, 30.38], [0.3, 0.99, 29.42], [3.54, 2.34, 26.81], [4.96, 9.84, 50.68], [1.14, 11.56, 49.72], [3.09, 9.79, 48.58], [5.18, 11.97, 46.59], [1.35, 9.35, 45.55], [3.29, 11.94, 44.49], [5.23, 9.76, 42.61], [1.35, 11.54, 41.56], [3.29, 9.75, 40.5], [5.23, 11.95, 38.62], [1.35, 9.35, 37.57], [3.29, 11.94, 36.52], [5.23, 9.76, 34.63], [1.35, 11.54, 33.58], [3.33, 9.74, 32.56], [4.12, 12.28, 29.26], [0.68, 9.26, 28.19], [2.26, 12.54, 27.09], [4.96, 5.46, 50.68], [1.14, 7.18, 49.72], [3.09, 5.41, 48.58], [5.18, 7.58, 46.59], [1.35, 4.96, 45.55], [3.29, 7.56, 44.49], [5.23, 5.37, 42.61], [1.35, 7.16, 41.56], [3.29, 5.36, 40.5], [5.23, 7.56, 38.62], [1.35, 4.96, 37.57], [3.29, 7.56, 36.52], [5.23, 5.37, 34.63], [1.35, 7.16, 33.58], [3.41, 5.41, 32.5], [0.52, 7.9, 31.03], [0.64, 5.2, 29.17], [3.5, 8.61, 28.52]], "largest_force_eV_per_A": 0.06}, "notes_on_the_results": {"warnings": ["The slab of Si₃N₄ carries a field, by which its levels are put 0.45 eV higher at the interface than in its middle. The values are less sure for that.", "Alone, the slab of Si₃N₄ has states deep in its gap, as a face that isn't fully reconstructed does. Its bare levels, the dipole and the work may therefore be far from a real surface's, and so may the line-up where the crystals hardly bond.", "The joined cell has next to no gap in r²SCAN, so the offsets depend on how the states there are filled.", "The joined cell has rearranged, moving an atom of Te in Te by 1.9 Å, and another search could end elsewhere.", "The crystals have begun to react or mix, and the values include that. These atoms have lost at least half of their shortest bonds to their own crystal, and are bonded to the other: 1 Te of Te (from Te to N)."]}, "run_times": ["structure search with the learned potential PET-MAD and D3 (194 atoms): 847 s on 16 vCPUs (AMD EPYC).", "r²SCAN+rVV10 potentials and edges of a bulk crystal in our DFT code, 2 runs (3 to 14 atoms): 4 to 7 s each on 16 vCPUs (AMD EPYC).", "HSE06 band edges of a bulk crystal in our DFT code, 2 runs (3 to 14 atoms): 7 to 12 s each on 16 vCPUs (AMD EPYC).", "r²SCAN+rVV10 relaxation of a slab in our DFT code, 3 runs (54 to 194 atoms): 105 to 1,452 s each on 16 vCPUs (Intel Xeon).", "r²SCAN+rVV10 single point of a slab in our DFT code, 3 runs (54 to 194 atoms): 42 to 434 s each on 16 vCPUs (Intel Xeon)."]}